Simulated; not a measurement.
{"material": "P6₃/mmc C(0001) on P2₁/c BaO₂H₂(001)", "family": "metals on semiconductors and insulators", "design": {"substrate": "BaO2H2", "film": "C P6_3/mmc", "fit": 1}, "method": "One abrupt interface between two stoichiometric slabs in vacuum, at 0 K, with the film strained to the substrate. Indices are on the axes of each space group's standard setting. Each crystal was relaxed beforehand in r²SCAN+rVV10 in VASP. The learned potential PET-MAD ranked its faces and endings, and with D3 chose the arrangement, and but for magnetic metals and some other magnets set the film's thinning and inner displacements and each slab's far face, which DFT holds as they are. r²SCAN+rVV10 in our DFT code (PAW, 480 eV, dipole correction) relaxed up to 6 Å on each side of the interface, and the same atoms of each slab alone, for up to three pairs of endings. The values are those of the pair with the highest work of separation less the cost of its two cuts, which is the potential's less what the bare slabs gain in DFT. Band edges are those of the unstrained bulk crystals in HSE06, plus any spin–orbit shift from r²SCAN in VASP, lined up by the atoms' potentials in each slab's middle, and followed to the interface along any field there.", "check_against_measurements": {"summary": "The barriers were compared with published measurements on 249 pairs, whatever face was measured and with a pair's two barriers related by its measured gap, and were 0.45 eV off for electrons and 0.53 for holes (root mean square), with the largest misses on wide gaps. Their differences between two substrates under one metal beat predicting none, though for electrons only narrowly without the gaps of over 5 eV, but those between two metals on one substrate didn't: they were 0.44 eV off against 0.38, though 70% of those measured at 0.2 eV or more had the right sign. The works were compared with those of 62 pairs, mostly from liquid drops on ceramics or glass and then raised by 28% (the median by which the solid metals' calculated surface energies exceed their liquids' measured surface tensions), and were 0.76 J/m² too high on average, most of all on nitrides, SiC and diamond, and their differences were worse than predicting none (1.04 against 0.54 J/m²). The dipole is unchecked. Where two metals' barriers were calculated to differ by 0.65 eV or more, the measured difference was typically a third of that, so a ranking of metals is the calculation's, and may not hold in real contacts. The 25 electron barriers that were calculated at 0.6 eV or less, with 1.5 eV or more for holes, were 0.5 eV too low on average. About a fifth of the library was added after this comparison: most of its magnets, ordered alloys and semimetals, every crystal of over 24 atoms, and those with Pr, Nd or a noble gas. Eleven electron barriers with those metals, seven of them Cr's, were then 0.77 eV off, or 0.43 without Cr on BN, which was 2.2 eV too low. Three more were stopped unfinished.", "properties": {"electron barrier": {"bar": "missed, with an error in a change of substrate of 0.63 eV, against a bar of 0.40 and 1.31 for predicting no change", "least_change_taken_as_resolved": "0.65 eV"}, "hole barrier": {"bar": "missed, with an error in a change of substrate of 0.80 eV, against a bar of 0.40 and 1.71 for predicting no change", "least_change_taken_as_resolved": "0.8 eV"}}, "failed": {"a barrier's change between two metals on one substrate": "an error of 0.44 eV, against a bar of 0.40 and 0.38 for predicting no change", "work of separation": "an error in a change of 1.04 J/m², against a bar of 0.45 and 0.54 for predicting no change"}}, "known_limit": "Against measurements of liquid metals on crystals with a gap, this method's works of separation did worse than predicting no change. They are those of ideal, clean faces, and can be many times the measured ones, above all on diamond, SiC and nitrides.", "warnings": ["Only those faces of BaO₂H₂ that have small cells were tried, so it may have one of lower energy.", "Nothing tests how far the two crystals would react in time, or whether this interface could be grown. Other faces, endings or oxygen contents can give very different values."], "caution": "Some of these results are doubtful; see the notes after them.", "substrate": {"formula": "BaO2H2", "space_group": "P2_1/c", "lattice_lengths_A": [6.698, 7.79, 10.963], "face": "(001)", "cells_in_the_ending": 1, "outer_planes_before_relaxing": "BaO, BaO₂H₃ at 0.7 Å, O at 0.9 Å, H at 1.5 Å", "on_the_relaxed_bare_face": "each element's outermost atom lies at a depth of 0.0 Å for H, 0.3 Å for Ba and 0.5 Å for O", "hse06_gap_eV": 6.48, "r2scan_rvv10_gap_without_spin_orbit_coupling_eV": 5.38, "spin_orbit_coupling_included": true, "bare_ionisation_energy_eV": 5.67, "bare_electron_affinity_eV": -0.81}, "film": {"formula": "C", "space_group": "P6_3/mmc", "lattice_lengths_A": [2.456, 2.456, 6.64], "face": "(0001)", "cells_in_the_ending": 1, "outer_planes_before_relaxing": "C₂, C₂ at 3.3 Å", "note": "The lattice lengths are the unstrained crystal's, and the bare levels the strained film's.", "bare_work_function_eV": 4.2}, "fit": "20 cells of C(0001) on 2 of BaO₂H₂(001), with [71-80] along [110], in 104.4 Å² and 320 atoms; the film is strained by +4.7% and −4.6% in the plane and +0.0% along its normal", "values": {"electron_barrier_eV": 5.09, "hole_barrier_eV": 1.39, "work_of_separation_J_per_m2": 0.28, "shortest_distance_across_A": 3.0, "interface_dipole_eV": -0.08}, "standard_errors": {"electron_barrier_eV": 0.13, "hole_barrier_eV": 0.13, "interface_dipole_eV": 0.13}, "definitions": {"electron_barrier_eV": "The substrate's conduction edge less the Fermi level.", "hole_barrier_eV": "The Fermi level less the substrate's valence edge.", "work_of_separation_J_per_m2": "The energy to part the interface into two relaxed slabs, with the film still strained.", "shortest_distance_across_A": "The shortest distance between an atom of the substrate and one of the film.", "interface_dipole_eV": "How far joining raises the film's levels against the substrate's, from where a common vacuum level puts them.", "standard_errors": "Rough allowances for tied endings, a field in a slab, charge in r²SCAN's bands or a semimetal's gap on the k-mesh. They aren't statistical, and leave out the method's own error."}, "search": ["the learned potential PET-MAD, with D3's dispersion, relaxed 32 placings, and has a work of separation of 0.22 J/m² for this one", "BaO₂H₂ ends, before relaxing and in one cell of its face, in BaO, BaO₂H₃ at 0.7 Å, O at 0.9 Å, H at 1.5 Å", "C ends, before relaxing and in one cell of its face, in C₂, C₂ at 3.3 Å"], "other_endings": [], "bonding": "shortest distance across 3.00 Å (C–H, the film's atom first); contacts within 1.17 times their covalent radii and 0.7 Å of both atoms' shortest: C–Ba 7.7 per nm² at 3.28–3.39 Å", "structure": {"cell_A": [[6.698, 7.79, 0.0], [-6.698, 7.79, 0.0], [0.0, 0.0, 44.8]], "symbols": "Ba O H O H O Ba H O H H O H Ba O H O H O Ba Ba O H O H O Ba H O H H O H Ba O H O H O Ba Ba O H O H O Ba H O H H O H Ba O H O H O Ba Ba O H O H O Ba H O H H O H Ba O H O H O Ba Ba O H O H O Ba H O H H O H Ba O H O H O Ba Ba O H O H O Ba H O H H O H Ba O H O H O Ba Ba O H O H O Ba H O H H O H Ba O H O H O Ba Ba O H O H O Ba H O H H O H Ba O H O H O Ba C C C C C C C C C C C C C C C C C C C C C C C C C C C C C C C C C C C C C C C C C C C C C C C C C C C C C C C C C C C C C C C C C C C C C C C C C C C C C C C C C C C C C C C C C C C C C C C C C C C C C C C C C C C C C C C C C C C C C C C C C C C C C C C C C C C C C C C C C C C C C C C C C C C C C C C C C C C C C C C C", "substrate_atoms": 160, "positions_from_the_learned_potential_A": [[0.3, 3.86, 7.05], [-1.62, 13.09, 7.51], [2.41, 5.72, 7.32], [2.83, 3.45, 7.32], [-3.07, 11.8, 7.22], [1.81, 6.32, 7.78], [-3.27, 8.76, 7.68], [4.5, 5.84, 8.06], [-0.71, 9.23, 7.61], [0.14, 1.23, 8.04], [3.02, 6.61, 8.96], [3.84, 6.79, 9.48], [-1.41, 9.79, 9.38], [-0.14, 14.54, 9.55], [-5.2, 8.96, 9.53], [-0.58, 11.49, 9.7], [0.35, 3.96, 9.72], [1.09, 2.04, 9.63], [-2.06, 10.04, 10.07], [2.96, 4.28, 10.22], [-3.46, 8.19, 11.6], [1.5, 6.21, 11.76], [5.09, 6.04, 12.11], [-0.85, 7.84, 12.11], [0.06, 7.48, 12.14], [-1.99, 12.94, 12.24], [-0.37, 10.56, 12.25], [0.91, 5.74, 12.37], [2.3, 2.83, 12.46], [-3.58, 10.53, 13.01], [-0.7, 12.84, 13.44], [0.12, 4.96, 13.99], [1.51, 2.05, 14.08], [2.79, 5.03, 14.2], [-2.29, 10.43, 14.21], [-4.34, 8.1, 14.31], [3.27, 7.74, 14.33], [-2.67, 9.54, 14.34], [0.91, 1.57, 14.68], [5.88, 7.4, 14.9], [-0.51, 11.29, 16.17], [4.46, 5.47, 16.39], [1.34, 5.64, 16.73], [2.09, 3.85, 16.74], [3.0, 4.21, 16.76], [0.96, 6.54, 16.86], [-4.12, 8.92, 16.87], [3.85, 5.94, 16.99], [-1.45, 8.86, 17.08], [-0.64, 8.94, 17.63], [2.25, 6.64, 18.06], [3.06, 6.72, 18.61], [-2.24, 9.64, 18.7], [-0.97, 14.45, 18.82], [0.66, 1.25, 18.83], [-1.39, 11.37, 18.93], [-0.48, 11.73, 18.96], [0.28, 2.15, 18.96], [-2.85, 10.13, 19.28], [2.13, 4.31, 19.51], [-4.29, 8.19, 20.88], [0.69, 6.2, 20.94], [4.25, 5.92, 21.44], [-1.67, 7.84, 21.27], [5.93, 7.59, 21.35], [3.86, 5.04, 21.61], [-1.17, 10.61, 21.56], [0.15, 5.83, 21.66], [1.5, 2.94, 21.62], [2.31, 2.72, 22.14], [-1.43, 12.87, 22.93], [-0.57, 13.04, 23.35], [0.88, 1.86, 23.04], [1.97, 4.81, 23.5], [-3.18, 10.21, 23.25], [-4.93, 7.84, 23.71], [2.51, 7.31, 23.71], [-3.66, 9.51, 23.71], [0.28, 1.2, 23.4], [5.05, 7.61, 23.98], [0.3, 11.65, 7.05], [-1.62, 5.3, 7.51], [-4.29, 5.72, 7.32], [2.83, 11.24, 7.32], [-3.07, 4.01, 7.22], [-4.88, 6.32, 7.78], [3.43, 8.76, 7.68], [-2.2, 5.84, 8.06], [-0.71, 1.44, 7.61], [0.14, 9.02, 8.04], [-3.68, 6.61, 8.96], [-2.86, 6.79, 9.48], [-1.41, 2.0, 9.38], [-0.14, 6.75, 9.55], [1.49, 8.96, 9.53], [-0.58, 3.7, 9.7], [0.35, 11.75, 9.72], [1.09, 9.83, 9.63], [4.64, 10.04, 10.07], [2.96, 12.07, 10.22], [3.24, 8.19, 11.6], [-5.2, 6.21, 11.76], [-1.61, 6.04, 12.11], [5.85, 7.84, 12.11], [0.06, 15.27, 12.14], [-1.99, 5.15, 12.24], [-0.37, 2.77, 12.25], [0.91, 13.53, 12.37], [2.3, 10.62, 12.46], [3.12, 10.53, 13.01], [-0.7, 5.05, 13.44], [0.12, 12.75, 13.99], [1.51, 9.84, 14.08], [-3.91, 5.03, 14.2], [4.41, 10.43, 14.21], [2.36, 8.1, 14.31], [-3.43, 7.74, 14.33], [4.03, 9.54, 14.34], [0.91, 9.36, 14.68], [-0.82, 7.4, 14.9], [-0.51, 3.5, 16.17], [-2.24, 5.47, 16.39], [1.34, 13.43, 16.73], [2.09, 11.64, 16.74], [3.0, 12.0, 16.76], [0.96, 14.33, 16.86], [2.58, 8.92, 16.87], [-2.85, 5.94, 16.99], [5.25, 8.86, 17.08], [-0.64, 1.15, 17.63], [-4.45, 6.64, 18.06], [-3.63, 6.72, 18.61], [4.46, 9.64, 18.7], [-0.97, 6.66, 18.82], [0.66, 9.04, 18.83], [-1.39, 3.58, 18.93], [-0.48, 3.94, 18.96], [0.28, 9.94, 18.96], [3.85, 10.11, 19.29], [2.13, 12.09, 19.5], [2.39, 8.18, 20.91], [0.73, 13.96, 20.93], [-2.42, 5.92, 21.42], [4.98, 7.8, 21.27], [-0.75, 7.56, 21.3], [-2.8, 5.04, 21.56], [-1.18, 2.79, 21.55], [0.14, 13.66, 21.65], [1.53, 10.71, 21.61], [2.35, 10.5, 22.14], [-1.44, 5.04, 22.93], [-0.57, 5.19, 23.36], [0.9, 9.73, 23.1], [1.98, 12.65, 23.42], [3.53, 10.17, 23.27], [1.72, 7.87, 23.83], [-4.09, 7.35, 23.58], [2.99, 9.58, 23.81], [0.29, 9.12, 23.53], [-1.56, 7.6, 23.94], [2.5, 7.35, 37.75], [1.17, 7.88, 37.75], [2.31, 7.16, 34.16], [1.96, 8.57, 34.16], [2.44, 7.36, 30.89], [1.11, 7.89, 30.87], [1.93, 6.99, 27.4], [1.59, 8.41, 27.4], [3.17, 9.68, 37.75], [1.84, 10.22, 37.75], [2.98, 9.49, 34.16], [2.63, 10.91, 34.16], [3.13, 9.71, 30.64], [1.8, 10.24, 30.75], [2.61, 9.33, 27.24], [2.26, 10.74, 27.11], [0.82, 9.29, 37.75], [-0.51, 9.83, 37.75], [0.64, 9.1, 34.16], [0.29, 10.52, 34.16], [0.78, 9.31, 30.89], [-0.55, 9.84, 30.88], [0.26, 8.93, 27.4], [-0.08, 10.36, 27.42], [-0.52, 4.62, 37.75], [-1.85, 5.15, 37.75], [-0.7, 4.43, 34.16], [-1.05, 5.84, 34.16], [-0.56, 4.64, 30.29], [-1.9, 5.17, 30.21], [-1.07, 4.26, 26.68], [-1.4, 5.68, 26.78], [-2.86, 4.23, 37.75], [2.51, 12.55, 37.75], [-3.05, 4.04, 34.16], [-3.39, 5.46, 34.16], [-2.92, 4.24, 30.26], [2.44, 12.56, 30.35], [3.26, 11.65, 26.8], [-3.77, 5.28, 26.71], [1.49, 11.63, 37.75], [0.16, 12.16, 37.75], [1.31, 11.44, 34.16], [0.96, 12.86, 34.16], [1.44, 11.65, 30.64], [0.11, 12.19, 30.76], [0.94, 11.28, 27.25], [0.59, 12.69, 27.11], [-0.85, 11.24, 37.75], [-2.18, 11.77, 37.75], [-1.04, 11.05, 34.16], [-1.38, 12.47, 34.16], [-0.91, 11.26, 30.89], [-2.24, 11.79, 30.86], [-1.42, 10.88, 27.4], [-1.76, 12.3, 27.42], [0.15, 6.96, 37.75], [-1.18, 7.49, 37.75], [-0.03, 6.77, 34.16], [-0.38, 8.18, 34.16], [0.09, 6.97, 30.68], [-1.23, 7.51, 30.54], [-0.4, 6.6, 27.06], [-0.76, 8.01, 27.22], [-2.19, 6.57, 37.75], [-3.52, 7.1, 37.75], [-2.38, 6.38, 34.16], [-2.72, 7.79, 34.16], [-2.24, 6.6, 30.28], [-3.58, 7.12, 30.22], [-2.74, 6.21, 26.71], [-3.09, 7.63, 26.8], [-4.54, 6.18, 37.75], [0.83, 14.5, 37.75], [-4.72, 5.99, 34.16], [-5.07, 7.4, 34.16], [-4.6, 6.19, 30.26], [0.77, 14.52, 30.36], [1.6, 13.59, 26.81], [-5.45, 7.22, 26.73], [-0.18, 13.58, 37.75], [5.19, 6.32, 37.75], [-0.37, 13.39, 34.16], [5.98, 7.01, 34.16], [-0.23, 13.6, 30.64], [5.14, 6.35, 30.75], [-0.74, 13.22, 27.27], [5.62, 6.85, 27.14], [4.17, 5.4, 37.75], [2.84, 5.93, 37.75], [3.98, 5.21, 34.16], [3.64, 6.62, 34.16], [4.12, 5.43, 30.88], [2.78, 5.94, 30.87], [3.61, 5.04, 27.4], [3.27, 6.46, 27.42], [-1.52, 8.9, 37.75], [-2.85, 9.44, 37.75], [-1.71, 8.71, 34.16], [-2.05, 10.13, 34.16], [-1.57, 8.93, 30.69], [-2.91, 9.45, 30.55], [-2.09, 8.55, 27.08], [-2.44, 9.96, 27.2], [-3.87, 8.51, 37.75], [-5.2, 9.05, 37.75], [-4.05, 8.33, 34.16], [-4.4, 9.74, 34.16], [-3.91, 8.54, 30.29], [-5.24, 9.07, 30.22], [-4.42, 8.15, 26.71], [-4.76, 9.58, 26.77], [-6.21, 8.12, 37.75], [5.86, 8.66, 37.75], [-6.4, 7.94, 34.16], [-0.05, 1.56, 34.16], [-6.27, 8.14, 30.26], [5.79, 8.67, 30.35], [6.62, 7.76, 26.83], [-0.42, 1.38, 26.72], [4.84, 7.74, 37.75], [3.51, 8.27, 37.75], [4.65, 7.55, 34.16], [4.31, 8.96, 34.16], [4.79, 7.76, 30.63], [3.46, 8.29, 30.76], [4.29, 7.38, 27.27], [3.94, 8.8, 27.11], [-3.2, 10.85, 37.75], [2.17, 3.59, 37.75], [-3.38, 10.66, 34.16], [2.97, 4.29, 34.16], [-3.25, 10.86, 30.67], [2.12, 3.61, 30.54], [-3.76, 10.5, 27.05], [2.6, 4.11, 27.2], [1.16, 2.67, 37.75], [-0.17, 3.2, 37.75], [0.97, 2.48, 34.16], [0.62, 3.9, 34.16], [1.12, 2.7, 30.29], [-0.22, 3.22, 30.22], [0.6, 2.31, 26.68], [0.27, 3.73, 26.74], [-1.19, 2.28, 37.75], [4.18, 10.61, 37.75], [-1.37, 2.09, 34.16], [-1.72, 3.51, 34.16], [-1.24, 2.3, 30.26], [4.13, 10.62, 30.36], [4.94, 9.7, 26.81], [-2.1, 3.33, 26.7], [1.83, 5.01, 37.75], [0.5, 5.54, 37.75], [1.64, 4.82, 34.16], [1.29, 6.23, 34.16], [1.77, 5.02, 30.68], [0.44, 5.56, 30.54], [1.27, 4.65, 27.03], [0.92, 6.06, 27.19]], "relaxed_positions_A": [[0.3, 3.86, 7.05], [-1.62, 13.09, 7.51], [2.41, 5.72, 7.32], [2.83, 3.45, 7.32], [-3.07, 11.8, 7.22], [1.81, 6.32, 7.78], [-3.27, 8.76, 7.68], [4.5, 5.84, 8.06], [-0.71, 9.23, 7.61], [0.14, 1.23, 8.04], [3.02, 6.61, 8.96], [3.84, 6.79, 9.48], [-1.41, 9.79, 9.38], [-0.14, 14.54, 9.55], [-5.2, 8.96, 9.53], [-0.58, 11.49, 9.7], [0.35, 3.96, 9.72], [1.09, 2.04, 9.63], [-2.06, 10.04, 10.07], [2.96, 4.28, 10.22], [-3.46, 8.19, 11.6], [1.5, 6.21, 11.76], [5.09, 6.04, 12.11], [-0.85, 7.84, 12.11], [0.06, 7.48, 12.14], [-1.99, 12.94, 12.24], [-0.37, 10.56, 12.25], [0.91, 5.74, 12.37], [2.3, 2.83, 12.46], [-3.58, 10.53, 13.01], [-0.7, 12.84, 13.44], [0.12, 4.96, 13.99], [1.51, 2.05, 14.08], [2.79, 5.03, 14.2], [-2.29, 10.43, 14.21], [-4.34, 8.1, 14.31], [3.27, 7.74, 14.33], [-2.67, 9.54, 14.34], [0.91, 1.57, 14.68], [5.88, 7.4, 14.9], [-0.51, 11.29, 16.17], [4.46, 5.47, 16.39], [1.34, 5.64, 16.73], [2.09, 3.85, 16.74], [3.0, 4.21, 16.76], [0.96, 6.54, 16.86], [-4.12, 8.92, 16.87], [3.85, 5.94, 16.99], [-1.45, 8.86, 17.08], [-0.64, 8.94, 17.63], [2.25, 6.64, 18.06], [3.06, 6.72, 18.61], [-2.24, 9.64, 18.7], [-0.97, 14.45, 18.82], [0.66, 1.25, 18.83], [-1.39, 11.37, 18.93], [-0.48, 11.73, 18.96], [0.28, 2.15, 18.96], [-2.83, 10.1, 19.32], [2.13, 4.29, 19.48], [-4.28, 8.17, 20.86], [0.72, 6.16, 21.02], [4.29, 5.94, 21.43], [-1.62, 7.85, 21.31], [5.94, 7.52, 21.35], [3.87, 5.07, 21.58], [-1.17, 10.65, 21.54], [0.11, 5.82, 21.71], [1.53, 2.9, 21.61], [2.36, 2.7, 22.12], [-1.46, 12.9, 23.01], [-0.61, 13.07, 23.44], [0.89, 1.9, 23.07], [1.97, 4.83, 23.43], [-3.12, 10.14, 23.27], [-4.93, 7.86, 23.78], [2.48, 7.31, 23.85], [-3.69, 9.49, 23.7], [0.32, 1.3, 23.56], [5.03, 7.71, 23.95], [0.3, 11.65, 7.05], [-1.62, 5.3, 7.51], [-4.29, 5.72, 7.32], [2.83, 11.24, 7.32], [-3.07, 4.01, 7.22], [-4.88, 6.32, 7.78], [3.43, 8.76, 7.68], [-2.2, 5.84, 8.06], [-0.71, 1.44, 7.61], [0.14, 9.02, 8.04], [-3.68, 6.61, 8.96], [-2.86, 6.79, 9.48], [-1.41, 2.0, 9.38], [-0.14, 6.75, 9.55], [1.49, 8.96, 9.53], [-0.58, 3.7, 9.7], [0.35, 11.75, 9.72], [1.09, 9.83, 9.63], [4.64, 10.04, 10.07], [2.96, 12.07, 10.22], [3.24, 8.19, 11.6], [-5.2, 6.21, 11.76], [-1.61, 6.04, 12.11], [5.85, 7.84, 12.11], [0.06, 15.27, 12.14], [-1.99, 5.15, 12.24], [-0.37, 2.77, 12.25], [0.91, 13.53, 12.37], [2.3, 10.62, 12.46], [3.12, 10.53, 13.01], [-0.7, 5.05, 13.44], [0.12, 12.75, 13.99], [1.51, 9.84, 14.08], [-3.91, 5.03, 14.2], [4.41, 10.43, 14.21], [2.36, 8.1, 14.31], [-3.43, 7.74, 14.33], [4.03, 9.54, 14.34], [0.91, 9.36, 14.68], [-0.82, 7.4, 14.9], [-0.51, 3.5, 16.17], [-2.24, 5.47, 16.39], [1.34, 13.43, 16.73], [2.09, 11.64, 16.74], [3.0, 12.0, 16.76], [0.96, 14.33, 16.86], [2.58, 8.92, 16.87], [-2.85, 5.94, 16.99], [5.25, 8.86, 17.08], [-0.64, 1.15, 17.63], [-4.45, 6.64, 18.06], [-3.63, 6.72, 18.61], [4.46, 9.64, 18.7], [-0.97, 6.66, 18.82], [0.66, 9.04, 18.83], [-1.39, 3.58, 18.93], [-0.48, 3.94, 18.96], [0.28, 9.94, 18.96], [3.86, 10.09, 19.32], [2.13, 12.08, 19.48], [2.4, 8.17, 20.85], [0.73, 13.92, 21.02], [-2.4, 5.92, 21.43], [5.02, 7.82, 21.31], [-0.72, 7.49, 21.31], [-2.81, 5.05, 21.55], [-1.17, 2.83, 21.53], [0.1, 13.66, 21.71], [1.53, 10.67, 21.61], [2.35, 10.48, 22.12], [-1.46, 5.07, 22.99], [-0.6, 5.21, 23.42], [0.9, 9.76, 23.13], [1.95, 12.65, 23.39], [3.58, 10.12, 23.28], [1.71, 7.91, 23.93], [-4.11, 7.34, 23.68], [2.95, 9.58, 23.77], [0.33, 9.24, 23.72], [-1.55, 7.69, 23.93], [2.34, 7.36, 37.4], [1.01, 7.9, 37.4], [2.15, 7.18, 33.81], [1.81, 8.59, 33.81], [2.41, 7.39, 30.68], [1.08, 7.92, 30.67], [1.92, 6.98, 27.36], [1.59, 8.4, 27.36], [3.01, 9.7, 37.4], [1.68, 10.23, 37.4], [2.82, 9.51, 33.81], [2.48, 10.93, 33.81], [3.09, 9.73, 30.45], [1.76, 10.27, 30.56], [2.6, 9.32, 27.2], [2.26, 10.73, 27.07], [0.66, 9.31, 37.4], [-0.66, 9.85, 37.4], [0.48, 9.12, 33.81], [0.13, 10.54, 33.81], [0.74, 9.34, 30.67], [-0.6, 9.87, 30.67], [0.25, 8.93, 27.36], [-0.08, 10.34, 27.36], [-0.67, 4.64, 37.4], [-2.0, 5.17, 37.4], [-0.86, 4.45, 33.81], [-1.21, 5.86, 33.81], [-0.59, 4.68, 30.18], [-1.93, 5.2, 30.12], [-1.08, 4.25, 26.7], [-1.41, 5.67, 26.79], [-3.02, 4.25, 37.4], [2.35, 12.57, 37.4], [-3.21, 4.06, 33.81], [-3.55, 5.47, 33.81], [-2.95, 4.28, 30.14], [2.41, 12.6, 30.22], [3.26, 11.64, 26.8], [-3.77, 5.27, 26.72], [1.33, 11.65, 37.4], [0.01, 12.18, 37.4], [1.15, 11.46, 33.81], [0.8, 12.87, 33.81], [1.41, 11.68, 30.44], [0.08, 12.22, 30.56], [0.93, 11.27, 27.2], [0.59, 12.68, 27.08], [-1.01, 11.26, 37.4], [-2.34, 11.79, 37.4], [-1.2, 11.07, 33.81], [-1.54, 12.48, 33.81], [-0.93, 11.29, 30.68], [-2.27, 11.82, 30.66], [-1.42, 10.87, 27.36], [-1.76, 12.29, 27.37], [-0.0, 6.97, 37.4], [-1.33, 7.51, 37.4], [-0.19, 6.79, 33.81], [-0.54, 8.2, 33.81], [0.06, 7.0, 30.52], [-1.26, 7.54, 30.41], [-0.42, 6.59, 27.05], [-0.76, 8.0, 27.2], [-2.35, 6.59, 37.4], [-3.68, 7.12, 37.4], [-2.54, 6.4, 33.81], [-2.88, 7.81, 33.81], [-2.27, 6.62, 30.19], [-3.6, 7.16, 30.13], [-2.75, 6.2, 26.72], [-3.1, 7.62, 26.82], [-4.69, 6.2, 37.4], [0.68, 14.52, 37.4], [-4.88, 6.01, 33.81], [-5.23, 7.42, 33.81], [-4.62, 6.23, 30.14], [0.75, 14.55, 30.22], [1.59, 13.59, 26.82], [-5.45, 7.22, 26.73], [-0.34, 13.6, 37.4], [5.03, 6.34, 37.4], [-0.53, 13.41, 33.81], [5.83, 7.03, 33.81], [-0.26, 13.63, 30.45], [5.11, 6.38, 30.56], [-0.74, 13.22, 27.23], [5.61, 6.84, 27.11], [4.01, 5.42, 37.4], [2.69, 5.95, 37.4], [3.83, 5.23, 33.81], [3.48, 6.64, 33.81], [4.09, 5.45, 30.68], [2.76, 5.98, 30.66], [3.6, 5.03, 27.35], [3.26, 6.45, 27.37], [-1.68, 8.92, 37.4], [-3.01, 9.46, 37.4], [-1.87, 8.73, 33.81], [-2.21, 10.15, 33.81], [-1.61, 8.95, 30.52], [-2.93, 9.49, 30.4], [-2.09, 8.54, 27.07], [-2.44, 9.95, 27.19], [-4.02, 8.53, 37.4], [-5.35, 9.07, 37.4], [-4.21, 8.34, 33.81], [-4.56, 9.76, 33.81], [-3.94, 8.57, 30.19], [-5.27, 9.1, 30.12], [-4.43, 8.16, 26.72], [-4.76, 9.57, 26.78], [-6.37, 8.14, 37.4], [5.7, 8.68, 37.4], [-6.55, 7.95, 33.81], [-0.2, 1.58, 33.81], [-6.29, 8.17, 30.15], [5.77, 8.7, 30.22], [6.62, 7.76, 26.84], [-0.42, 1.38, 26.75], [4.68, 7.75, 37.4], [3.36, 8.29, 37.4], [4.5, 7.56, 33.81], [4.15, 8.98, 33.81], [4.76, 7.79, 30.45], [3.43, 8.32, 30.56], [4.28, 7.38, 27.23], [3.93, 8.79, 27.09], [-3.35, 10.87, 37.4], [2.02, 3.61, 37.4], [-3.54, 10.68, 33.81], [2.81, 4.31, 33.81], [-3.28, 10.9, 30.52], [2.09, 3.64, 30.4], [-3.76, 10.49, 27.03], [2.59, 4.11, 27.16], [1.0, 2.69, 37.4], [-0.33, 3.22, 37.4], [0.81, 2.5, 33.81], [0.47, 3.92, 33.81], [1.08, 2.73, 30.18], [-0.25, 3.26, 30.12], [0.6, 2.31, 26.7], [0.26, 3.72, 26.77], [-1.34, 2.3, 37.4], [4.03, 10.62, 37.4], [-1.53, 2.11, 33.81], [-1.88, 3.53, 33.81], [-1.27, 2.33, 30.14], [4.09, 10.65, 30.22], [4.94, 9.7, 26.82], [-2.1, 3.33, 26.71], [1.67, 5.03, 37.4], [0.34, 5.56, 37.4], [1.48, 4.84, 33.81], [1.14, 6.25, 33.81], [1.74, 5.05, 30.51], [0.42, 5.59, 30.4], [1.26, 4.64, 27.03], [0.91, 6.05, 27.17]], "largest_force_eV_per_A": 0.249}, "notes_on_the_results": {"warnings": ["C has few states at its Fermi level, which its faces, strain or doping can therefore move, and it's calculated without spin–orbit coupling. On this k-mesh its slab shows a gap of 0.26 eV, within which that level is unsure, and the standard errors allow half of it.", "Alone, the slab of BaO₂H₂ has rearranged, moving an atom of H by 1.9 Å. Its bare levels are that slab's, and the work is measured against it."]}, "run_times": ["structure search with the learned potential PET-MAD and D3 (320 atoms): 2,533 s on 16 vCPUs (AMD EPYC).", "r²SCAN+rVV10 potentials and edges of a bulk crystal in our DFT code (40 atoms): 20 s on 16 vCPUs (AMD EPYC).", "HSE06 band edges of a bulk crystal in our DFT code (40 atoms): 34 s on 60 vCPUs (Intel Xeon).", "r²SCAN+rVV10 relaxation of a slab in our DFT code, 3 runs (160 to 320 atoms): 189 to 1,500 s each on 16 vCPUs (AMD EPYC).", "r²SCAN+rVV10 single point of a slab in our DFT code (320 atoms): 209 s on 60 vCPUs (AMD EPYC).", "r²SCAN+rVV10 single point of a slab in our DFT code, 2 runs (160 atoms): 86 to 199 s each on 16 vCPUs (AMD EPYC)."]}